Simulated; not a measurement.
{"subject": "Diffusion of N as an interstitial along the Σ3 (112)[1-10] symmetric tilt boundary of RuAl (CsCl type)", "series": ["Interstitials diffusing along the Σ3 (112)[1-10] symmetric tilt boundary of RuAl (CsCl type), in which the moving element changes", "Diffusion of N as an interstitial along grain boundaries of RuAl (CsCl type), in which the boundary changes"], "method": "Plane-wave PAW r²SCAN, at a cutoff of 510 eV, with no spin–orbit coupling, zero-point energy, tunnelling or entropy. The periodic cell has 176 sites and one defect, 9.9 Å from its images. Its size is fixed, as are the atoms at its second boundary, 13.5 Å away. The perfect crystal's cell has 128 sites, and meshes that are about as dense. A learned potential proposed the defect's forms and the hops between them, some of several atoms at once, within about 4.5 Å of the boundary. An optimiser of ours then relaxed on r²SCAN's forces the forms that might be lowest, and the forms and saddles of the lowest routes, aiming at 0.03 eV/Å, on 4 k-points and with a Gaussian smearing of 0.25 eV. Those runs had no spin. Hops in which atoms pass from site to site in a ring round the cell, or that take an antisite about half its width from the rest of the defect, were left out. Each relaxed hop was traced from end to end, in steps that move no atom by more than about 1 Å, so a short one may have no points but its ends and its top. No frequencies were calculated. Each energy is a single point on 24 k-points, with a search for lower electronic states, extrapolated from a smearing of 0.15 eV. There the program solves a few k-points and interpolates to the rest, and the search's trials take a coarser mesh. The other methods are such single points on r²SCAN's deciding structures, on 24 k-points, scaled to their own volume of RuAl: PBEsol (480 eV, lengths × 0.9975) and RPBE (480 eV, lengths × 1.0131). Lengths, charges and moments are r²SCAN's. A route is a chain of hops that carries N on without end, at least partly along the named direction, and its migration barrier is its highest point over that defect's lowest form. Each migration barrier counts from the lowest state in its own cell, so where the boundary binds the mover it can have a higher one than the crystal and still carry more.", "known_errors": "In random cases without a gap, a second search, twice as hard and on another potential, changed the easiest direction's value by 0.03 eV on average (2% of the mean value), and by over 0.1 eV in 4 of 32, and the other direction's by 0.02 eV on average (1% of the mean value), and by over 0.1 eV in 3 of 32. In tests, mostly of metals' grain boundaries, a new search in a cell of about twice the area changed the easiest direction's value by 0.15 eV on average (8% of the mean value), and by over 0.1 eV in 7 of 12, and the other direction's by 0.13 eV on average (6% of the mean value), and by over 0.1 eV in 3 of 11. One ordered boundary or interface at 0 K isn't a real one, which is more disordered and has many routes.", "lab_check": "Too few measurements could be compared to pass or fail our migration barriers in conducting compounds. The mean error of r²SCAN was 1.56 eV for 3 loosely measured activation energies of guests in films of TiN (205% of their size, with all of ours too high). Such measurements disagree widely, and a film may have open gaps between its grains.", "clean_boundary": {"method": "r²SCAN", "crystal": "CsCl type", "sigma": 3, "disorientation_deg": 60.0, "energy_J_m2": 0.633, "excess_volume_A": 0.14, "work_of_separation_J_m2": 4.86, "roomiest_hole_radius_A": 1.87, "roomiest_hole_radius_in_the_bulk_A": 1.67, "repeat_in_coincidence_cells": 1, "found_by": "A search of 1,492 trials on interatomic potentials, ranked by the learned PET-MAD, varied the grains' slide, the boundary's number of atoms and its repeat, at the crystal's composition. r²SCAN relaxed the lowest candidates, and this is the lowest of those that ended soundly, or the simplest that ties with it."}, "in_the_perfect_crystal": [{"defect": "N as an interstitial", "searched": {"PET-MAD": {"starts": 23, "forms": 2, "paths": 15}, "r²SCAN": {"forms": 2, "paths": 1}}, "forms": [{"form": "A", "N": {"neighbours_A": {"Al": [1.83, 1.83], "Ru": [2.1, 2.1, 2.1, 2.1]}, "next_atom_beyond_those_A": 3.36, "Voronoi_volume_A3": 8.0, "Bader_charge_e": -1.76}, "over_the_lowest_form_eV": {"r²SCAN": 0.0}}, {"form": "B", "N": {"neighbours_A": {"Ru": [1.79, 1.79], "Al": [2.21, 2.21, 2.21, 2.21]}, "next_atom_beyond_those_A": 3.33, "Voronoi_volume_A3": 8.7, "Bader_charge_e": -1.59}, "over_the_lowest_form_eV": {"r²SCAN": 1.58}}], "main_hops": [{"hop": 1, "between_forms": ["A", "B"], "atoms_that_move_A": [["N", 1.49]], "N_at_the_top": {"neighbours_A": {"Ru": [1.83, 1.83], "Al": [1.97, 1.97]}, "next_atom_beyond_those_A": 2.59, "Voronoi_volume_A3": 8.9, "Bader_charge_e": -1.58}, "top_over_its_two_ends_eV": {"r²SCAN": [1.97, 0.39]}, "top_over_the_lowest_form_eV": {"r²SCAN": 1.97}}], "lowest_route_in_any_direction": {"hops_in_a_repeat": 2, "repeat_A": 2.98, "highest_hop": 1, "migration_barrier_eV": {"r²SCAN": 1.97, "PBEsol": 1.8, "RPBE": 1.64}}}], "at_the_boundary": [{"defect": "N as an interstitial", "searched": {"PET-MAD": {"starts": 80, "forms": 17, "paths": 255}, "r²SCAN": {"forms": 6, "paths": 12, "further_tops_looked_at": 23}}, "forms": [{"form": "A", "N": {"height_A": 0.0, "neighbours_A": {"Al": [1.95, 1.95], "Ru": [1.99, 1.99, 2.07, 2.07]}, "next_atom_beyond_those_A": 3.27, "Voronoi_volume_A3": 8.1, "Bader_charge_e": -1.64, "moment_muB": -0.0}, "over_the_lowest_form_eV": {"r²SCAN": 0.0}}, {"form": "B", "N": {"height_A": 1.25, "neighbours_A": {"Al": [1.85, 1.85], "Ru": [2.08, 2.09, 2.09, 2.09]}, "next_atom_beyond_those_A": 3.33, "Voronoi_volume_A3": 8.1, "Bader_charge_e": -1.75, "moment_muB": 0.0}, "over_the_lowest_form_eV": {"r²SCAN": 1.02}}, {"form": "C", "N": {"height_A": 0.0, "neighbours_A": {"Al": [1.89, 1.93, 1.94], "Ru": [2.13, 2.13, 2.31]}, "next_atom_beyond_those_A": 2.88, "Voronoi_volume_A3": 8.6, "Bader_charge_e": -1.95, "moment_muB": 0.0}, "over_the_lowest_form_eV": {"r²SCAN": 1.23}}, {"form": "D", "N": {"height_A": 0.0, "neighbours_A": {"Al": [1.79], "Ru": [1.87, 1.87, 1.93]}, "next_atom_beyond_those_A": 2.92, "Voronoi_volume_A3": 9.6, "Bader_charge_e": -1.27, "moment_muB": 0.0}, "over_the_lowest_form_eV": {"r²SCAN": 1.68}}], "main_hops": [{"hop": 1, "between_forms": ["A", "D"], "atoms_that_move_A": [["N", 1.9]], "N_at_the_top": {"height_A": 0.26, "neighbours_A": {"Ru": [1.84, 1.84, 1.91]}, "next_atom_beyond_those_A": 2.24, "Voronoi_volume_A3": 9.0, "Bader_charge_e": -1.31, "moment_muB": 0.0}, "top_over_its_two_ends_eV": {"r²SCAN": [1.89, 0.21]}, "top_over_the_lowest_form_eV": {"r²SCAN": 1.89}}, {"hop": 2, "between_forms": ["D", "B"], "atoms_that_move_A": [["N", 1.59]], "N_at_the_top": {"height_A": 0.55, "neighbours_A": {"Al": [1.81], "Ru": [1.84, 1.97, 2.1]}, "next_atom_beyond_those_A": 2.42, "Voronoi_volume_A3": 9.2, "Bader_charge_e": -1.39, "moment_muB": 0.0}, "top_over_its_two_ends_eV": {"r²SCAN": [0.32, 0.98]}, "top_over_the_lowest_form_eV": {"r²SCAN": 2.0}}, {"hop": 3, "between_forms": ["B", "A"], "atoms_that_move_A": [["N", 2.87]], "N_at_the_top": {"height_A": 0.55, "neighbours_A": {"Al": [1.82], "Ru": [1.85, 1.97, 2.1]}, "next_atom_beyond_those_A": 2.41, "Voronoi_volume_A3": 9.3, "Bader_charge_e": -1.39, "moment_muB": 0.0}, "top_over_its_two_ends_eV": {"r²SCAN": [0.98, 2.0]}, "top_over_the_lowest_form_eV": {"r²SCAN": 2.0}}, {"hop": 4, "between_forms": ["B", "C"], "atoms_that_move_A": [["N", 2.49]], "N_at_the_top": {"height_A": 0.01, "neighbours_A": {"Al": [1.8], "Ru": [1.86, 1.87]}, "next_atom_beyond_those_A": 2.42, "Voronoi_volume_A3": 9.6, "Bader_charge_e": -1.42, "moment_muB": -0.0}, "top_over_its_two_ends_eV": {"r²SCAN": [1.25, 1.04]}, "top_over_the_lowest_form_eV": {"r²SCAN": 2.27}}, {"hop": 5, "between_forms": ["A", "C"], "atoms_that_move_A": [["N", 2.2]], "N_at_the_top": {"height_A": 0.0, "neighbours_A": {"Al": [1.76, 1.76]}, "next_atom_beyond_those_A": 2.24, "Voronoi_volume_A3": 9.8, "Bader_charge_e": -1.77}, "top_over_its_two_ends_eV": {"r²SCAN": [2.48, 1.26]}, "top_over_the_lowest_form_eV": {"r²SCAN": 2.48}}], "lowest_route_along_[1-10]": {"hops_in_a_repeat": 4, "repeat_A": {"[1-10]": 4.22, "[11-1]": 0.0}, "highest_hop": 2, "migration_barrier_eV": {"r²SCAN": 2.0, "PBEsol": 1.92, "RPBE": 1.74}}, "lowest_route_along_[11-1]": {"hops_in_a_repeat": 3, "repeat_A": {"[1-10]": 4.22, "[11-1]": 5.17}, "highest_hop": 5, "migration_barrier_eV": {"r²SCAN": 2.48, "PBEsol": 2.57, "RPBE": 2.28}}}], "result": {"in the perfect crystal": {"migration_barrier_eV": {"r²SCAN": 1.97, "PBEsol": 1.8, "RPBE": 1.64}}, "along [1-10]": {"migration_barrier_eV": {"r²SCAN": 2.0, "PBEsol": 1.92, "RPBE": 1.74}}, "along [11-1]": {"migration_barrier_eV": {"r²SCAN": 2.48, "PBEsol": 2.57, "RPBE": 2.28}}, "segregation_energy_eV_negative_if_bound": {"r²SCAN": -1.01, "PBEsol": -1.06, "RPBE": -0.96}, "easiest_top_over_the_lowest_state_in_the_perfect_crystal_eV": {"r²SCAN": 0.99, "PBEsol": 0.87, "RPBE": 0.78}, "easiest_direction_less_the_perfect_crystal_eV": {"r²SCAN": 0.02, "PBEsol": 0.12, "RPBE": 0.1}, "agreement": "In PBEsol and RPBE the migration barrier is higher along the boundary. In r²SCAN the difference is within 0.05 eV of zero. They span 0.10 eV, or 83% of the largest.", "with_the_segregation_energy_counted": {"about": "That difference plus the segregation energy is the change in the activation energy of the flux that this defect carries, while it's dilute and in equilibrium with the perfect crystal. A strongly bound one soon fills its sites, and then gains less. Another defect may carry more.", "easiest_direction_less_the_perfect_crystal_eV": {"r²SCAN": -0.98, "PBEsol": -0.93, "RPBE": -0.86}, "agreement": "The methods agree on the sign. In r²SCAN, PBEsol and RPBE that flux has a lower activation energy along the boundary. They span 0.12 eV, or 12% of the largest."}, "log10_rates": {"about": "The common logarithm of (kT/h) exp(−E/kT), per second, with that migration barrier as E. The prefactor is assumed, and entropies and correlation are left out, so it may be off by a few powers of ten. It's for a defect that is already there.", "at_100_C": {"easiest direction": {"r²SCAN": -14.1, "PBEsol": -13.0, "RPBE": -10.6, "spread": 3.5}, "perfect crystal": {"r²SCAN": -13.7, "PBEsol": -11.4, "RPBE": -9.3, "spread": 4.4}}, "at_400_C": {"easiest direction": {"r²SCAN": -1.8, "PBEsol": -1.2, "RPBE": 0.1, "spread": 1.9}, "perfect crystal": {"r²SCAN": -1.6, "PBEsol": -0.3, "RPBE": 0.9, "spread": 2.5}}}}, "structures": {"of": "N as an interstitial, at the boundary, relaxed in r²SCAN", "cell_A": [[8.4373, 5.1668, 0.0], [-8.4373, 5.1668, 0.0], [0.0, 0.0, 27.0687]], "boundary_at_z_A": 13.53, "symbols": "Al Ru Ru Al Al Ru Al Ru Ru Al Al Ru Al Ru Ru Al Al Ru Al Ru Ru Al Al Ru Ru Al Ru Al Al Ru Ru Al Al Ru Ru Al Al Ru Al Ru Al Ru Al Ru Ru Al Ru Al Ru Al Al Ru Ru Al Al Ru Ru Al Al Ru Al Ru Ru Al Ru Al Al Ru Ru Al Al Ru Ru Al Al Ru Al Ru Al Ru Al Ru Ru Al Ru Al Ru Al Al Ru Ru Al Al Ru Ru Al Al Ru Al Ru Ru Al Ru Al Al Ru Ru Al Al Ru Ru Al Al Ru Al Ru Al Ru Al Ru Ru Al Ru Al Ru Al Al Ru Ru Al Al Ru Ru Al Al Ru Al Ru Ru Al Ru Al Al Ru Ru Al Al Ru Ru Al Al Ru Al Ru Al Ru Al Ru Ru Al Ru Al Ru Al Al Ru Ru Al Al Ru Ru Al Al Ru Al Ru N", "lowest_form_A": [[-3.16, 6.12, 0.0], [-3.16, 8.68, 0.0], [-1.06, 10.3, 1.26], [-1.06, 7.74, 1.36], [-1.06, 7.74, 25.71], [-1.06, 10.3, 25.81], [1.06, 0.95, 0.0], [1.06, 3.52, 0.0], [3.16, 5.14, 1.26], [3.16, 2.57, 1.36], [3.16, 2.57, 25.71], [3.16, 5.14, 25.81], [1.06, 6.12, 0.0], [1.06, 8.68, 0.0], [3.16, 10.3, 1.26], [3.16, 7.74, 1.36], [3.16, 7.74, 25.71], [3.16, 10.3, 25.81], [5.27, 6.12, 0.0], [5.27, 8.68, 0.0], [7.38, 10.3, 1.26], [7.38, 7.74, 1.36], [7.38, 7.74, 25.71], [7.38, 10.3, 25.81], [-3.17, 6.85, 2.45], [-3.17, 9.43, 2.51], [-1.06, 8.62, 3.73], [-1.06, 6.04, 3.74], [-3.16, 7.74, 4.91], [-3.17, 10.33, 4.92], [-1.05, 6.91, 6.16], [-1.06, 9.49, 6.15], [-3.16, 6.02, 7.35], [-3.16, 8.6, 7.35], [-1.06, 5.18, 8.59], [-1.05, 7.77, 8.6], [-3.15, 9.47, 9.77], [-3.16, 6.89, 9.78], [-1.06, 6.07, 11.01], [-1.04, 8.66, 11.06], [-3.16, 7.76, 12.17], [-3.18, 5.2, 12.27], [-1.05, 9.34, 13.53], [-1.06, 6.82, 13.53], [-3.19, 5.2, 14.8], [-3.16, 7.76, 14.9], [-1.04, 8.66, 16.0], [-1.06, 6.07, 16.06], [-3.16, 6.9, 17.29], [-3.15, 9.47, 17.29], [-1.05, 7.77, 18.46], [-1.06, 5.18, 18.47], [-3.16, 8.6, 19.71], [-3.16, 6.02, 19.72], [-1.06, 9.49, 20.92], [-1.05, 6.91, 20.91], [-3.17, 10.33, 22.15], [-3.16, 7.74, 22.16], [-1.06, 6.04, 23.33], [-1.06, 8.62, 23.34], [-3.16, 9.43, 24.56], [-3.17, 6.84, 24.62], [1.05, 1.68, 2.45], [1.05, 4.27, 2.51], [3.16, 3.46, 3.73], [3.16, 0.88, 3.74], [1.05, 2.57, 4.91], [1.05, 5.16, 4.92], [3.16, 1.74, 6.16], [3.16, 4.33, 6.16], [1.05, 0.85, 7.34], [1.06, 3.43, 7.35], [3.16, 0.01, 8.57], [3.17, 2.61, 8.6], [1.06, 4.32, 9.76], [1.06, 1.72, 9.76], [3.19, 0.91, 10.96], [3.19, 3.5, 11.06], [1.06, 2.73, 12.02], [1.06, 0.03, 12.2], [3.19, 4.24, 13.53], [3.13, 1.61, 13.53], [1.06, 0.03, 14.87], [1.06, 2.73, 15.05], [3.19, 3.5, 16.0], [3.18, 0.91, 16.1], [1.06, 1.72, 17.31], [1.06, 4.32, 17.31], [3.17, 2.61, 18.47], [3.16, 0.02, 18.49], [1.05, 3.44, 19.72], [1.06, 0.85, 19.73], [3.16, 4.33, 20.91], [3.16, 1.74, 20.91], [1.05, 5.16, 22.14], [1.05, 2.57, 22.16], [3.16, 0.88, 23.33], [3.16, 3.45, 23.34], [1.05, 4.27, 24.56], [1.05, 1.68, 24.62], [1.05, 6.85, 2.45], [1.05, 9.43, 2.51], [3.16, 8.62, 3.73], [3.16, 6.04, 3.74], [1.05, 7.74, 4.91], [1.05, 10.33, 4.92], [3.16, 6.91, 6.16], [3.16, 9.49, 6.15], [1.05, 6.02, 7.36], [1.05, 8.6, 7.34], [3.17, 5.18, 8.59], [3.16, 7.77, 8.6], [1.06, 9.47, 9.74], [1.06, 6.89, 9.79], [3.17, 6.07, 11.01], [3.16, 8.66, 11.06], [1.06, 7.76, 12.18], [1.06, 5.22, 12.27], [3.16, 9.35, 13.53], [3.17, 6.82, 13.53], [1.06, 5.22, 14.79], [1.06, 7.76, 14.89], [3.16, 8.66, 16.0], [3.17, 6.08, 16.06], [1.06, 6.89, 17.28], [1.06, 9.47, 17.32], [3.16, 7.77, 18.47], [3.17, 5.18, 18.47], [1.05, 8.6, 19.72], [1.06, 6.02, 19.71], [3.16, 9.49, 20.92], [3.16, 6.91, 20.91], [1.05, 10.33, 22.15], [1.05, 7.74, 22.16], [3.16, 6.04, 23.33], [3.16, 8.62, 23.34], [1.05, 9.43, 24.56], [1.05, 6.84, 24.62], [5.27, 6.85, 2.45], [5.27, 9.43, 2.51], [7.38, 8.62, 3.73], [7.38, 6.04, 3.74], [5.27, 7.74, 4.91], [5.27, 10.33, 4.92], [7.38, 6.91, 6.16], [7.38, 9.49, 6.16], [5.27, 6.02, 7.35], [5.27, 8.6, 7.35], [7.38, 5.18, 8.57], [7.38, 7.77, 8.6], [5.26, 9.47, 9.78], [5.27, 6.9, 9.78], [7.36, 6.08, 10.96], [7.36, 8.66, 11.07], [5.27, 7.76, 12.17], [5.3, 5.2, 12.27], [7.36, 9.41, 13.53], [7.42, 6.77, 13.53], [5.3, 5.2, 14.8], [5.27, 7.76, 14.9], [7.36, 8.66, 16.0], [7.36, 6.08, 16.1], [5.27, 6.9, 17.29], [5.26, 9.47, 17.29], [7.38, 7.77, 18.47], [7.38, 5.18, 18.5], [5.27, 8.6, 19.71], [5.27, 6.02, 19.72], [7.38, 9.49, 20.91], [7.38, 6.91, 20.91], [5.27, 10.33, 22.15], [5.27, 7.74, 22.16], [7.38, 6.04, 23.33], [7.38, 8.62, 23.34], [5.27, 9.43, 24.56], [5.27, 6.84, 24.62], [1.06, 1.51, 13.53]], "top_of_the_easiest_route_A": [[-3.16, 6.12, 0.0], [-3.16, 8.68, 0.0], [-1.06, 10.3, 1.26], [-1.06, 7.74, 1.36], [-1.06, 7.74, 25.71], [-1.06, 10.3, 25.81], [1.06, 0.95, 0.0], [1.06, 3.52, 0.0], [3.16, 5.14, 1.26], [3.16, 2.57, 1.36], [3.16, 2.57, 25.71], [3.16, 5.14, 25.81], [1.06, 6.12, 0.0], [1.06, 8.68, 0.0], [3.16, 10.3, 1.26], [3.16, 7.74, 1.36], [3.16, 7.74, 25.71], [3.16, 10.3, 25.81], [5.27, 6.12, 0.0], [5.27, 8.68, 0.0], [7.38, 10.3, 1.26], [7.38, 7.74, 1.36], [7.38, 7.74, 25.71], [7.38, 10.3, 25.81], [-3.17, 6.85, 2.45], [-3.17, 9.44, 2.51], [-1.07, 8.63, 3.73], [-1.07, 6.05, 3.74], [-3.18, 7.75, 4.92], [-3.18, 10.34, 4.92], [-1.07, 6.92, 6.16], [-1.08, 9.51, 6.15], [-3.18, 6.04, 7.35], [-3.19, 8.63, 7.36], [-1.08, 5.2, 8.59], [-1.07, 7.8, 8.59], [-3.19, 9.51, 9.78], [-3.16, 6.94, 9.77], [-1.06, 6.11, 11.0], [-1.05, 8.71, 11.06], [-3.15, 7.8, 12.17], [-3.12, 5.25, 12.24], [-1.07, 9.38, 13.58], [-1.04, 6.83, 13.54], [-3.06, 5.19, 14.87], [-3.13, 7.73, 14.91], [-1.02, 8.63, 16.0], [-0.99, 6.06, 16.08], [-3.13, 6.86, 17.29], [-3.14, 9.43, 17.29], [-1.02, 7.74, 18.47], [-1.02, 5.15, 18.48], [-3.14, 8.57, 19.71], [-3.14, 5.99, 19.72], [-1.04, 9.47, 20.9], [-1.03, 6.89, 20.91], [-3.15, 10.31, 22.15], [-3.15, 7.72, 22.16], [-1.05, 6.03, 23.33], [-1.04, 8.61, 23.33], [-3.16, 9.43, 24.56], [-3.16, 6.84, 24.62], [1.05, 1.68, 2.45], [1.05, 4.27, 2.51], [3.15, 3.46, 3.74], [3.15, 0.89, 3.74], [1.04, 2.58, 4.92], [1.04, 5.17, 4.92], [3.14, 1.76, 6.16], [3.14, 4.34, 6.17], [1.03, 0.88, 7.36], [1.03, 3.45, 7.36], [3.14, 0.04, 8.58], [3.14, 2.63, 8.6], [1.03, 4.32, 9.78], [1.01, 1.73, 9.82], [3.2, 0.96, 10.95], [3.14, 3.5, 11.08], [1.01, 2.7, 12.15], [0.76, 0.07, 12.06], [3.16, 4.24, 13.53], [3.17, 1.66, 13.54], [1.17, 0.01, 14.73], [1.06, 2.58, 14.91], [3.19, 3.45, 15.98], [3.23, 0.85, 16.09], [1.09, 1.68, 17.26], [1.09, 4.26, 17.3], [3.19, 2.57, 18.46], [3.19, -0.03, 18.49], [1.08, 3.41, 19.71], [1.08, 0.83, 19.7], [3.18, 4.3, 20.91], [3.18, 1.72, 20.91], [1.07, 5.15, 22.15], [1.07, 2.56, 22.15], [3.17, 0.86, 23.33], [3.17, 3.44, 23.34], [1.06, 4.26, 24.56], [1.06, 1.67, 24.62], [1.05, 6.85, 2.45], [1.05, 9.44, 2.51], [3.15, 8.63, 3.73], [3.15, 6.05, 3.74], [1.04, 7.75, 4.9], [1.04, 10.34, 4.92], [3.14, 6.92, 6.16], [3.15, 9.51, 6.15], [1.03, 6.04, 7.35], [1.03, 8.62, 7.33], [3.13, 5.21, 8.6], [3.1, 7.82, 8.59], [1.05, 9.47, 9.69], [1.03, 6.91, 9.79], [3.13, 6.09, 11.02], [3.11, 8.72, 11.17], [1.03, 7.71, 12.18], [1.04, 5.21, 12.28], [3.57, 9.16, 13.73], [3.17, 6.78, 13.54], [1.07, 5.18, 14.82], [1.1, 7.74, 14.92], [3.22, 8.59, 16.07], [3.2, 6.02, 16.07], [1.1, 6.86, 17.3], [1.09, 9.45, 17.25], [3.2, 7.73, 18.5], [3.19, 5.14, 18.48], [1.08, 8.59, 19.7], [1.08, 5.99, 19.72], [3.18, 9.47, 20.91], [3.18, 6.88, 20.92], [1.07, 10.32, 22.14], [1.07, 7.73, 22.15], [3.17, 6.03, 23.33], [3.17, 8.61, 23.34], [1.06, 9.43, 24.55], [1.06, 6.84, 24.62], [5.27, 6.85, 2.45], [5.27, 9.44, 2.51], [7.37, 8.63, 3.73], [7.37, 6.05, 3.74], [5.26, 7.76, 4.92], [5.26, 10.34, 4.92], [7.36, 6.93, 6.16], [7.36, 9.51, 6.16], [5.24, 6.04, 7.35], [5.24, 8.63, 7.36], [7.34, 5.21, 8.57], [7.35, 7.8, 8.59], [5.23, 9.52, 9.78], [5.17, 6.96, 9.77], [7.18, 6.19, 10.9], [7.35, 8.72, 11.05], [5.28, 7.78, 12.17], [5.25, 5.22, 12.27], [7.38, 9.39, 13.54], [7.41, 6.81, 13.49], [5.29, 5.16, 14.82], [5.36, 7.68, 14.94], [7.42, 8.63, 16.01], [7.43, 6.03, 16.02], [5.32, 6.84, 17.3], [5.32, 9.43, 17.31], [7.42, 7.74, 18.46], [7.41, 5.15, 18.47], [5.31, 8.57, 19.72], [5.3, 5.99, 19.72], [7.41, 9.47, 20.91], [7.4, 6.89, 20.91], [5.29, 10.31, 22.14], [5.29, 7.72, 22.16], [7.39, 6.03, 23.33], [7.39, 8.61, 23.34], [5.28, 9.43, 24.56], [5.28, 6.84, 24.62], [2.35, -0.04, 12.99]]}, "run_times": ["search for forms and paths on the learned potential PET-MAD (177 atoms): 3,101 s on 16 vCPUs (AMD EPYC).", "r²SCAN relaxations of forms, paths and saddles in the DFT code, 38 runs (129 to 177 atoms): 121 to 6,448 s each on 8 vCPUs (AMD EPYC, Intel Xeon).", "search for forms and paths on the learned potential PET-MAD, 15 runs (129 to 177 atoms): 3 to 2,408 s each on 8 vCPUs (AMD EPYC, Intel Xeon).", "r²SCAN single point, with a search for lower electronic states, in the DFT code, 13 runs (129 to 177 atoms): 36 to 212 s each on one H100.", "PBEsol stresses of the perfect crystal, for its lattice, in the DFT code (2 atoms): 5 s on 16 vCPUs (AMD EPYC).", "PBEsol single point, with a search for lower electronic states, in the DFT code, 6 runs (129 to 177 atoms): 23 to 28 s each on one H100.", "RPBE stresses of the perfect crystal, for its lattice, in the DFT code (2 atoms): 5 s on 16 vCPUs (AMD EPYC).", "RPBE single point, with a search for lower electronic states, in the DFT code, 6 runs (129 to 177 atoms): 27 to 40 s each on one H100.", "r²SCAN single point, with a search for lower electronic states, in the DFT code (128 atoms): 307 s on 16 vCPUs (AMD EPYC).", "PBEsol single point, with a search for lower electronic states, in the DFT code (128 atoms): 22 s on one H200.", "RPBE single point, with a search for lower electronic states, in the DFT code (128 atoms): 21 s on one H200."]}